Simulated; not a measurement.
{"material": "Fm-3m Cu(111) on P6₃/m Si₃N₄(0001)", "family": "metals on semiconductors and insulators", "design": {"substrate": "Si3N4", "film": "Cu", "fit": 1}, "method": "One abrupt interface between two stoichiometric slabs in vacuum, at 0 K, with the film strained to the substrate. Indices are on the axes of each space group's standard setting. Each crystal was relaxed beforehand in r²SCAN+rVV10 in VASP. The learned potential PET-MAD ranked its faces and endings, and with D3 chose the arrangement, and but for magnetic metals and some other magnets set the film's thinning and inner displacements and each slab's far face, which DFT holds as they are. r²SCAN+rVV10 in our DFT code (PAW, 480 eV, dipole correction) relaxed up to 6 Å on each side of the interface, and the same atoms of each slab alone, for up to three pairs of endings. The values are those of the pair with the highest work of separation less the cost of its two cuts, which is the potential's less what the bare slabs gain in DFT. Band edges are those of the unstrained bulk crystals in HSE06, plus any spin–orbit shift from r²SCAN in VASP, lined up by the atoms' potentials in each slab's middle, and followed to the interface along any field there.", "check_against_measurements": {"summary": "The barriers were compared with published measurements on 249 pairs, whatever face was measured and with a pair's two barriers related by its measured gap, and were 0.45 eV off for electrons and 0.53 for holes (root mean square), with the largest misses on wide gaps. Their differences between two substrates under one metal beat predicting none, though for electrons only narrowly without the gaps of over 5 eV, but those between two metals on one substrate didn't: they were 0.44 eV off against 0.38, though 70% of those measured at 0.2 eV or more had the right sign. The works were compared with those of 62 pairs, mostly from liquid drops on ceramics or glass and then raised by 28% (the median by which the solid metals' calculated surface energies exceed their liquids' measured surface tensions), and were 0.76 J/m² too high on average, most of all on nitrides, SiC and diamond, and their differences were worse than predicting none (1.04 against 0.54 J/m²). The dipole is unchecked. Where two metals' barriers were calculated to differ by 0.65 eV or more, the measured difference was typically a third of that, so a ranking of metals is the calculation's, and may not hold in real contacts. The 25 electron barriers that were calculated at 0.6 eV or less, with 1.5 eV or more for holes, were 0.5 eV too low on average. About a fifth of the library was added after this comparison: most of its magnets, ordered alloys and semimetals, every crystal of over 24 atoms, and those with Pr, Nd or a noble gas. Eleven electron barriers with those metals, seven of them Cr's, were then 0.77 eV off, or 0.43 without Cr on BN, which was 2.2 eV too low. Three more were stopped unfinished.", "properties": {"electron barrier": {"bar": "missed, with an error in a change of substrate of 0.63 eV, against a bar of 0.40 and 1.31 for predicting no change", "least_change_taken_as_resolved": "0.65 eV"}, "hole barrier": {"bar": "missed, with an error in a change of substrate of 0.80 eV, against a bar of 0.40 and 1.71 for predicting no change", "least_change_taken_as_resolved": "0.8 eV"}}, "failed": {"a barrier's change between two metals on one substrate": "an error of 0.44 eV, against a bar of 0.40 and 0.38 for predicting no change", "work of separation": "an error in a change of 1.04 J/m², against a bar of 0.45 and 0.54 for predicting no change"}}, "warnings": ["Nothing tests how far the two crystals would react in time, or whether this interface could be grown. Other faces, endings or oxygen contents can give very different values."], "caution": "Some of these results are doubtful; see the notes after them.", "substrate": {"formula": "Si3N4", "space_group": "P6_3/m", "lattice_lengths_A": [7.597, 7.597, 2.903], "face": "(0001)", "cells_in_the_ending": 1, "outer_planes_before_relaxing": "Si₃N₄, Si₃N₄ at 1.5 Å, Si₃N₄ at 2.9 Å", "on_the_relaxed_bare_face": "each element's outermost atom lies at a depth of 0.0 Å for N and 0.5 Å for Si", "hse06_gap_eV": 5.79, "r2scan_rvv10_gap_without_spin_orbit_coupling_eV": 4.97, "spin_orbit_coupling_included": false, "bare_ionisation_energy_eV": 6.82, "bare_electron_affinity_eV": 1.03}, "film": {"formula": "Cu", "space_group": "Fm-3m", "lattice_lengths_A": [3.569, 3.569, 3.569], "face": "(111)", "cells_in_the_ending": 1, "outer_planes_before_relaxing": "Cu, Cu at 2.1 Å", "note": "The lattice lengths are the unstrained crystal's, and the bare levels the strained film's.", "bare_work_function_eV": 4.88}, "fit": "9 cells of Cu(111) on 1 of Si₃N₄(0001), with [01-1] along [11-20], in 50.0 Å² and 145 atoms; the film is strained by +0.3% and +0.3% in the plane and −0.1% along its normal", "values": {"electron_barrier_eV": 4.22, "hole_barrier_eV": 1.57, "work_of_separation_J_per_m2": 2.24, "shortest_distance_across_A": 2.0, "interface_dipole_eV": -0.36}, "standard_errors": {}, "definitions": {"electron_barrier_eV": "The substrate's conduction edge less the Fermi level.", "hole_barrier_eV": "The Fermi level less the substrate's valence edge.", "work_of_separation_J_per_m2": "The energy to part the interface into two relaxed slabs, with the film still strained.", "shortest_distance_across_A": "The shortest distance between an atom of the substrate and one of the film.", "interface_dipole_eV": "How far joining raises the film's levels against the substrate's, from where a common vacuum level puts them."}, "search": ["the learned potential PET-MAD, with D3's dispersion, relaxed 32 placings, and has a work of separation of 2.46 J/m² for this one", "Si₃N₄ ends, before relaxing and in one cell of its face, in Si₃N₄, Si₃N₄ at 1.5 Å, Si₃N₄ at 2.9 Å"], "other_endings": [], "bonding": "shortest distance across 2.00 Å (Cu–N, the film's atom first); contacts within 1.17 times their covalent radii and 0.7 Å of both atoms' shortest: Cu–N 6.0 per nm² at 2.00–2.03 Å, Cu–Si 18.0 per nm² at 2.35–2.80 Å", "structure": {"cell_A": [[7.597, 0.0, 0.0], [-3.799, 6.579, 0.0], [0.0, 0.0, 43.2]], "symbols": "Si Si Si N N N N Si Si Si N N N N Si Si Si N N N N Si Si Si N N N N Si Si Si N N N N Si Si Si N N N N Si Si Si N N N N Si Si Si N N N N Si Si Si N N N N Si Si Si N N N N Si Si Si N N N N Si Si Si N N N N Si Si Si N N N N Cu Cu Cu Cu Cu Cu Cu Cu Cu Cu Cu Cu Cu Cu Cu Cu Cu Cu Cu Cu Cu Cu Cu Cu Cu Cu Cu Cu Cu Cu Cu Cu Cu Cu Cu Cu Cu Cu Cu Cu Cu Cu Cu Cu Cu Cu Cu Cu Cu Cu Cu Cu Cu Cu", "substrate_atoms": 91, "positions_from_the_learned_potential_A": [[0.04, 2.71, 7.24], [-1.48, 5.19, 7.25], [1.43, 5.27, 7.24], [-0.0, 4.39, 6.78], [1.41, 1.93, 6.98], [4.76, 4.4, 6.98], [5.22, 0.26, 6.97], [3.98, 3.91, 8.38], [5.19, 1.18, 8.38], [2.23, 1.5, 8.38], [3.8, 2.19, 8.43], [2.34, 4.55, 8.48], [-1.04, 2.27, 8.47], [-1.32, 6.34, 8.48], [-0.19, 2.65, 9.95], [-1.41, 5.41, 9.95], [1.59, 5.1, 9.95], [-0.0, 4.39, 9.9], [1.38, 1.91, 9.9], [4.76, 4.43, 9.9], [5.25, 0.24, 9.9], [4.01, 3.91, 11.36], [5.18, 1.16, 11.36], [2.21, 1.52, 11.36], [3.8, 2.19, 11.36], [2.42, 4.6, 11.37], [-1.02, 2.19, 11.37], [-1.39, 6.37, 11.37], [-0.22, 2.67, 12.82], [-1.38, 5.43, 12.82], [1.59, 5.06, 12.82], [-0.0, 4.39, 12.82], [1.37, 1.97, 12.82], [4.82, 4.41, 12.82], [5.2, 0.2, 12.82], [4.01, 3.91, 14.27], [5.18, 1.15, 14.27], [2.21, 1.52, 14.27], [3.8, 2.19, 14.27], [2.43, 4.61, 14.27], [-1.02, 2.17, 14.27], [-1.41, 6.38, 14.27], [-0.22, 2.67, 15.72], [-1.38, 5.43, 15.72], [1.59, 5.06, 15.72], [-0.0, 4.39, 15.72], [1.37, 1.97, 15.72], [4.82, 4.41, 15.72], [5.2, 0.2, 15.72], [4.01, 3.91, 17.17], [5.18, 1.15, 17.17], [2.21, 1.52, 17.17], [3.8, 2.19, 17.17], [2.43, 4.61, 17.17], [-1.02, 2.17, 17.17], [-1.41, 6.38, 17.17], [-0.22, 2.67, 18.62], [-1.38, 5.43, 18.62], [1.59, 5.06, 18.62], [-0.0, 4.39, 18.62], [1.37, 1.97, 18.62], [4.82, 4.41, 18.62], [5.2, 0.2, 18.62], [4.01, 3.91, 20.08], [5.18, 1.15, 20.08], [2.21, 1.52, 20.08], [3.8, 2.19, 20.08], [2.43, 4.61, 20.06], [-1.02, 2.17, 20.06], [-1.41, 6.37, 20.06], [-0.2, 2.67, 21.51], [-1.39, 5.42, 21.5], [1.59, 5.07, 21.51], [0.0, 4.39, 21.52], [1.38, 1.97, 21.52], [4.81, 4.4, 21.52], [5.2, 0.21, 21.52], [4.02, 3.9, 23.0], [5.18, 1.15, 23.01], [2.21, 1.52, 23.0], [3.8, 2.19, 23.06], [2.43, 4.58, 22.93], [-1.04, 2.19, 22.93], [-1.38, 6.39, 22.93], [-0.21, 2.64, 24.36], [-1.41, 5.44, 24.36], [1.62, 5.08, 24.35], [0.0, 4.39, 24.39], [1.35, 1.97, 24.41], [4.83, 4.43, 24.42], [5.22, 0.19, 24.42], [-0.03, 2.96, 36.42], [-0.03, 4.42, 34.4], [-1.3, 3.7, 32.37], [-0.04, 2.96, 30.34], [-0.04, 4.42, 28.33], [-1.32, 3.56, 26.33], [1.23, 5.15, 36.42], [5.03, 0.03, 34.4], [-0.04, 5.89, 32.37], [1.24, 5.15, 30.34], [5.02, 0.05, 28.32], [-0.13, 5.96, 26.35], [6.3, 0.76, 36.42], [6.3, 2.23, 34.4], [5.03, 1.5, 32.37], [6.29, 0.77, 30.36], [6.26, 2.2, 28.31], [5.06, 1.42, 26.05], [2.5, 2.96, 36.42], [2.5, 4.42, 34.4], [1.23, 3.7, 32.37], [2.52, 2.96, 30.32], [2.54, 4.41, 28.31], [1.32, 3.75, 26.35], [3.77, 5.15, 36.42], [7.56, 0.03, 34.4], [2.5, 5.89, 32.37], [3.77, 5.15, 30.36], [7.57, 0.03, 28.37], [2.53, 5.88, 26.36], [1.23, 0.76, 36.42], [1.23, 2.23, 34.4], [-0.04, 1.5, 32.37], [1.23, 0.78, 30.36], [1.25, 2.24, 28.33], [-0.05, 1.47, 26.38], [5.03, 2.96, 36.42], [5.03, 4.42, 34.4], [3.76, 3.7, 32.37], [5.01, 2.95, 30.32], [5.02, 4.4, 28.32], [3.79, 3.76, 26.05], [-1.3, 5.15, 36.42], [2.5, 0.03, 34.4], [-2.57, 5.89, 32.37], [-1.3, 5.17, 30.34], [2.49, 0.08, 28.31], [-2.57, 5.91, 26.35], [3.77, 0.76, 36.42], [3.77, 2.23, 34.4], [2.5, 1.5, 32.37], [3.76, 0.79, 30.32], [3.77, 2.23, 28.08], [2.42, 1.51, 26.06]], "relaxed_positions_A": [[0.04, 2.71, 7.24], [-1.48, 5.19, 7.25], [1.43, 5.27, 7.24], [-0.0, 4.39, 6.78], [1.41, 1.93, 6.98], [4.76, 4.4, 6.98], [5.22, 0.26, 6.97], [3.98, 3.91, 8.38], [5.19, 1.18, 8.38], [2.23, 1.5, 8.38], [3.8, 2.19, 8.43], [2.34, 4.55, 8.48], [-1.04, 2.27, 8.47], [-1.32, 6.34, 8.48], [-0.19, 2.65, 9.95], [-1.41, 5.41, 9.95], [1.59, 5.1, 9.95], [-0.0, 4.39, 9.9], [1.38, 1.91, 9.9], [4.76, 4.43, 9.9], [5.25, 0.24, 9.9], [4.01, 3.91, 11.36], [5.18, 1.16, 11.36], [2.21, 1.52, 11.36], [3.8, 2.19, 11.36], [2.42, 4.6, 11.37], [-1.02, 2.19, 11.37], [-1.39, 6.37, 11.37], [-0.22, 2.67, 12.82], [-1.38, 5.43, 12.82], [1.59, 5.06, 12.82], [0.0, 4.39, 12.82], [1.37, 1.97, 12.82], [4.82, 4.41, 12.82], [5.2, 0.2, 12.82], [4.01, 3.91, 14.27], [5.18, 1.15, 14.27], [2.21, 1.52, 14.27], [3.8, 2.19, 14.27], [2.43, 4.61, 14.27], [-1.02, 2.17, 14.27], [-1.41, 6.38, 14.27], [-0.22, 2.67, 15.72], [-1.38, 5.43, 15.72], [1.59, 5.06, 15.72], [0.0, 4.39, 15.72], [1.37, 1.97, 15.72], [4.82, 4.41, 15.72], [5.2, 0.2, 15.72], [4.01, 3.91, 17.17], [5.18, 1.15, 17.17], [2.21, 1.52, 17.17], [3.8, 2.19, 17.17], [2.43, 4.61, 17.17], [-1.02, 2.17, 17.17], [-1.41, 6.38, 17.17], [-0.22, 2.67, 18.62], [-1.38, 5.43, 18.62], [1.59, 5.06, 18.62], [0.0, 4.39, 18.62], [1.37, 1.97, 18.62], [4.82, 4.41, 18.62], [5.2, 0.2, 18.62], [4.01, 3.91, 20.08], [5.18, 1.15, 20.08], [2.21, 1.52, 20.08], [3.8, 2.19, 20.08], [2.43, 4.61, 20.07], [-1.02, 2.17, 20.07], [-1.41, 6.38, 20.07], [-0.2, 2.67, 21.51], [-1.38, 5.42, 21.51], [1.59, 5.07, 21.51], [0.0, 4.39, 21.53], [1.38, 1.97, 21.53], [4.82, 4.4, 21.53], [5.2, 0.21, 21.53], [4.02, 3.91, 23.01], [5.18, 1.15, 23.01], [2.21, 1.52, 23.01], [3.8, 2.19, 23.05], [2.44, 4.6, 22.95], [-1.03, 2.18, 22.95], [-1.4, 6.39, 22.95], [-0.2, 2.64, 24.39], [-1.41, 5.44, 24.39], [1.62, 5.09, 24.38], [0.0, 4.39, 24.37], [1.37, 1.98, 24.43], [4.83, 4.41, 24.44], [5.2, 0.2, 24.44], [-0.03, 2.95, 36.5], [-0.03, 4.41, 34.48], [-1.3, 3.69, 32.45], [-0.05, 2.95, 30.41], [-0.04, 4.42, 28.39], [-1.33, 3.56, 26.38], [1.23, 5.15, 36.5], [5.03, 0.03, 34.48], [-0.04, 5.88, 32.45], [1.23, 5.15, 30.41], [5.02, 0.04, 28.36], [-0.14, 5.95, 26.39], [6.3, 0.76, 36.5], [6.3, 2.22, 34.48], [5.03, 1.5, 32.45], [6.28, 0.77, 30.42], [6.25, 2.2, 28.37], [5.05, 1.41, 26.06], [2.5, 2.95, 36.5], [2.5, 4.41, 34.48], [1.23, 3.69, 32.45], [2.51, 2.96, 30.38], [2.54, 4.41, 28.37], [1.31, 3.75, 26.4], [3.76, 5.15, 36.5], [7.56, 0.03, 34.48], [2.49, 5.88, 32.45], [3.76, 5.15, 30.42], [7.56, 0.03, 28.42], [2.54, 5.86, 26.4], [1.23, 0.76, 36.5], [1.23, 2.22, 34.48], [-0.04, 1.5, 32.45], [1.23, 0.77, 30.42], [1.24, 2.23, 28.37], [-0.09, 1.47, 26.42], [5.03, 2.95, 36.5], [5.03, 4.41, 34.48], [3.76, 3.69, 32.45], [5.01, 2.95, 30.38], [5.02, 4.4, 28.36], [3.8, 3.76, 26.06], [-1.3, 5.15, 36.5], [2.5, 0.03, 34.48], [-2.57, 5.88, 32.45], [-1.31, 5.17, 30.41], [2.49, 0.08, 28.37], [-2.57, 5.93, 26.4], [3.76, 0.76, 36.5], [3.76, 2.22, 34.48], [2.49, 1.5, 32.45], [3.76, 0.78, 30.38], [3.76, 2.23, 28.12], [2.41, 1.52, 26.08]], "largest_force_eV_per_A": 0.013}, "notes_on_the_results": {"known_limit": "Against measurements of liquid metals on crystals with a gap, this method's works of separation did worse than predicting no change. They are those of ideal, clean faces, and can be many times the measured ones, above all on diamond, SiC and nitrides. "}, "run_times": ["structure search with the learned potential PET-MAD and D3 (145 atoms): 615 s on 16 vCPUs (AMD EPYC).", "r²SCAN+rVV10 potentials and edges of a bulk crystal in our DFT code (14 atoms): 7 s on 16 vCPUs (AMD EPYC).", "HSE06 band edges of a bulk crystal in our DFT code (14 atoms): 12 s on 16 vCPUs (AMD EPYC).", "r²SCAN+rVV10 relaxation of a slab in our DFT code, 3 runs (54 to 145 atoms): 87 to 753 s each on 16 vCPUs (AMD EPYC).", "r²SCAN+rVV10 single point of a slab in our DFT code, 3 runs (54 to 145 atoms): 86 to 526 s each on 16 vCPUs (AMD EPYC)."]}